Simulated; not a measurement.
{"property": "how strain changes a point defect's energies", "host": "diamond", "formula": "C", "defect": "S on a site of C", "symbol": "S_C", "method": "Plane-wave PAW DFT, in a supercell of 256 sites with one k-point away from Γ, Gaussian smearing of 0.01 eV and no symmetry, at 0 K and without vibrations, dispersion or spin–orbit coupling. Each charge starts from its own lowest site, structure and spin, which a search of many sites, rebonded shapes and random moves had found in r²SCAN and HSE06, without strain and with an older build. HSE06 relaxed the atoms to 0.005 eV/Å without strain, and to 0.01 at each strain of the series. DD-r²SCAN and r²SCAN each moved the atoms again, without strain. Each method has its own lattice and elastic constants, and its cutoff's middle is 390 eV in HSE06, 450 eV in DD-r²SCAN and 450 eV in r²SCAN. DD-r²SCAN is a dielectric-dependent global hybrid on r²SCAN, whose 17.3% of exact exchange is the inverse of r²SCAN's optical permittivity. G₀W₀ gives only the slope of the host's gap, on r²SCAN's orbitals and lattice and among 6×6×6 k-points. Each relaxed cell was searched for lower electronic states, with an open shell's net spin held. A strained one starts from the unstrained structure and magnetic order, so another form may come lower under strain. Dipoles come from the stress less the perfect supercell's, averaged over the defect's own symmetry. Charged formation energies have Kumagai and Oba's correction, with r²SCAN's static permittivity and its slope in the strain. Their dipoles take the band edge's own slope, in place of the program's estimated offset.", "known_error": "Against measurements, and as a share of their mean size, HSE06 missed the volumes of 12 dopants in Si, Ge, GaAs and diamond by 20% on average, the pressure shifts of 16 levels in Si, Ge, GaAs and InP by 19%, and the traceless dipoles of 6 defects in Si and diamond by 26%, with every clear sign right. Most of those levels' shifts are largely the band's own. No other host was checked, and so no oxide or nitride.", "definitions": "Strain and stress are positive in tension. The conventional cell's a lies along x and its b in the plane of x and y, and tensors are listed as xx, yy, zz, yz, xz and xy. The elastic dipole is minus the formation energy's slope in the strain, with the atoms' chemical potentials fixed. The relaxation volume is that energy's slope in the pressure, where 1 Å³ is 6.24 meV/GPa. It's the crystal's change of volume at a fixed number of sites. An atom's listed neighbours are only its nearest, and may leave out bonds that are over about a tenth longer. A charged defect's values depend on where its electrons go, and have the Fermi level tied to the valence band's top unless they name the conduction band. Where a strain splits either edge, dipoles and slopes take its mean, while the series takes the highest valence state and the lowest conduction one. Under biaxial strain the crystal is a film on the named plane with a free face, and under uniaxial stress a bar along the named direction with free sides, both by linear elasticity. Slopes are for the printed orientation under each equivalent plane or direction. The series takes at each sign the one that lowers the energy most, as if the defect could turn. Each charge is oriented and turned by itself, so the difference of two charges' printed slopes needn't be a level's.", "notes": ["By the search it can also take the charge -1, at which it wasn't strained."], "host_crystal": {"space_group": "Fd-3m", "a_b_c_Å": {"HSE06": [3.545, 3.545, 3.545], "DD-r²SCAN": [3.546, 3.546, 3.546], "r²SCAN": [3.56, 3.56, 3.56]}, "volume_per_atom_Å3": {"HSE06": 5.57, "DD-r²SCAN": 5.57, "r²SCAN": 5.64}, "bulk_modulus_GPa": {"HSE06": 471, "DD-r²SCAN": 471, "r²SCAN": 451}, "elastic_constants_in_HSE06_GPa": {"C11": 1138, "C12": 137, "C44": 609}, "band_gap_eV": {"HSE06": 5.33, "DD-r²SCAN": 5.62, "r²SCAN": 4.36}, "gap_under_pressure_meV_per_GPa": {"HSE06": 5.3, "DD-r²SCAN": 5.4, "r²SCAN": 5.1, "G₀W₀": 6.2}, "dipole_to_add_per_unit_charge_for_the_conduction_band_in_HSE06_eV": [2.5, 2.5, 2.5, 0.0, 0.0, 0.0]}, "states": [{"charge": 2, "net_spin_μB": 0, "structure_in_HSE06": {"point_group_within_0.04_Å": "-43m", "in_words": "One S has 4 C at 1.69 Å, and lies on a site of C, which in the perfect crystal has 4 neighbours at a mean 1.53 Å.", "nearest_atoms_Å": ["S 0.00 0.00 0.00", "C 0.98 -0.98 -0.98", "C -0.98 0.98 -0.98", "C -0.98 -0.98 0.98", "C 0.98 0.98 0.98"]}, "Bader_charges_and_volumes_in_HSE06": "S +0.49 e and 8.9 Å³", "elastic_dipole_eV": {"HSE06": [22.1, 22.1, 22.1, 0.0, 0.0, 0.0], "DD-r²SCAN": [22.3, 22.3, 22.3, 0.0, 0.0, 0.0], "r²SCAN": [22.0, 22.0, 22.0, 0.0, 0.0, 0.0]}, "relaxation_volume_Å3": {"HSE06": 7.5, "DD-r²SCAN": 7.6, "r²SCAN": 7.8}, "relaxation_volume_with_the_Fermi_level_at_the_conduction_band_Å3": {"HSE06": 9.2, "DD-r²SCAN": 9.3, "r²SCAN": 9.5}, "slopes_of_the_formation_energy": {"meV_per_%_of_biaxial_strain": {"(0 0 1), (0 1 0), (1 0 0)": {"HSE06": -388, "DD-r²SCAN": -397, "r²SCAN": -393}}, "meV_per_%_of_strain_under_uniaxial_stress": {"[1 1 0], [1 -1 0], [1 0 -1], [0 1 1], [1 0 1], [0 1 -1]": {"HSE06": -192, "DD-r²SCAN": -196, "r²SCAN": -194}}}}, {"charge": 1, "net_spin_μB": 1, "structure_in_HSE06": {"point_group_within_0.04_Å": "3m", "in_words": "One S has 4 C at 1.68 to 1.81 Å, and lies 0.15 Å from a site of C, which in the perfect crystal has 4 neighbours at a mean 1.53 Å. The largest moments, in μB, are 0.35 on S and 0.11 on C.", "nearest_atoms_Å": ["S 0.00 0.00 0.00", "C 0.90 -0.90 -1.11", "C -1.10 -0.90 0.90", "C 0.90 1.10 0.90", "C -1.04 1.04 -1.04"]}, "Bader_charges_and_volumes_in_HSE06": "S +0.56 e and 8.8 Å³", "elastic_dipole_eV": {"HSE06": [23.3, 23.3, 23.3, 2.7, -2.7, 2.7], "DD-r²SCAN": [23.5, 23.5, 23.5, 2.6, -2.6, 2.6], "r²SCAN": [23.2, 23.2, 23.2, 2.2, -2.2, 2.2]}, "relaxation_volume_Å3": {"HSE06": 7.9, "DD-r²SCAN": 8.0, "r²SCAN": 8.2}, "relaxation_volume_with_the_Fermi_level_at_the_conduction_band_Å3": {"HSE06": 8.8, "DD-r²SCAN": 8.9, "r²SCAN": 9.1}, "slopes_of_the_formation_energy": {"meV_per_%_of_biaxial_strain": {"(0 0 1), (0 1 0), (1 0 0)": {"HSE06": -410, "DD-r²SCAN": -419, "r²SCAN": -414}}, "meV_per_%_of_strain_under_uniaxial_stress": {"[1 1 0], [1 0 -1], [0 1 1]": {"HSE06": -231, "DD-r²SCAN": -233, "r²SCAN": -227}, "[1 -1 0], [1 0 1], [0 1 -1]": {"HSE06": -175, "DD-r²SCAN": -181, "r²SCAN": -181}}}}, {"charge": 0, "net_spin_μB": 0, "structure_in_HSE06": {"point_group_within_0.04_Å": "mm2", "in_words": "One S has 4 C at 1.71 to 1.74 Å, and lies 0.21 Å from a site of C, which in the perfect crystal has 4 neighbours at a mean 1.53 Å. The host's other largest moves are C by 0.31 Å and C by 0.31 Å.", "nearest_atoms_Å": ["S 0.00 0.00 0.00", "C -1.11 -1.11 0.68", "C 1.11 1.11 0.68", "C 0.95 -0.95 -1.10", "C -0.95 0.95 -1.10"]}, "Bader_charges_and_volumes_in_HSE06": "S +0.69 e and 8.5 Å³", "elastic_dipole_eV": {"HSE06": [36.5, 36.5, -0.5, 0.0, 0.0, 22.9], "DD-r²SCAN": [35.5, 35.5, 2.6, 0.0, 0.0, 21.2], "r²SCAN": [36.9, 36.9, -1.2, 0.0, 0.0, 22.2]}, "relaxation_volume_Å3": {"HSE06": 8.2, "DD-r²SCAN": 8.4, "r²SCAN": 8.6}, "slopes_of_the_formation_energy": {"meV_per_%_of_biaxial_strain": {"(0 0 1)": {"HSE06": -731, "DD-r²SCAN": -705, "r²SCAN": -740}, "(0 1 0), (1 0 0)": {"HSE06": -272, "DD-r²SCAN": -303, "r²SCAN": -278}}, "meV_per_%_of_strain_under_uniaxial_stress": {"[1 1 0]": {"HSE06": -594, "DD-r²SCAN": -563, "r²SCAN": -590}, "[1 -1 0]": {"HSE06": -130, "DD-r²SCAN": -134, "r²SCAN": -141}, "[1 0 -1], [0 1 1], [1 0 1], [0 1 -1]": {"HSE06": -134, "DD-r²SCAN": -150, "r²SCAN": -137}}}}], "levels": [{"transition": "(+2/+1)", "above_the_valence_band_eV": {"HSE06": 2.47, "DD-r²SCAN": 2.54, "r²SCAN": 1.86}, "growth_of_its_distance_from_the_valence_band_meV_per_GPa": {"HSE06": 3, "DD-r²SCAN": 3, "r²SCAN": 3}, "growth_of_its_distance_from_the_conduction_band_meV_per_GPa": {"HSE06": 3, "DD-r²SCAN": 3, "r²SCAN": 3}}, {"transition": "(+1/0)", "above_the_valence_band_eV": {"HSE06": 3.73, "DD-r²SCAN": 3.97, "r²SCAN": 3.25}, "growth_of_its_distance_from_the_valence_band_meV_per_GPa": {"HSE06": 2, "DD-r²SCAN": 2, "r²SCAN": 2}, "growth_of_its_distance_from_the_conduction_band_meV_per_GPa": {"HSE06": 4, "DD-r²SCAN": 3, "r²SCAN": 3}}], "agreement_of_the_methods": "Each of the defect's volumes and slopes has 3 methods. Of the 15 that aren't close to zero, they agree on every sign, and their range is a median 4% of the largest size. They agree on the order of the charges' volumes.", "series_in_HSE06": {"hydrostatic_pressure": {"volume_change_%": [-1.5, 0.0, 1.5], "pressure_GPa": [7.27, 0.0, -6.85], "band_gap_eV": [5.365, 5.327, 5.29], "charge_+2": {"change_in_formation_energy_meV": [335, 0, -326], "the_same_at_the_conduction_band_meV": [411, 0, -400], "mean_distance_from_S_to_its_4_nearest_C_Å": [1.682, 1.69, 1.699]}, "charge_+1": {"change_in_formation_energy_meV": [354, 0, -345], "the_same_at_the_conduction_band_meV": [392, 0, -382], "mean_distance_from_S_to_its_4_nearest_C_Å": [1.704, 1.713, 1.722]}, "charge_0": {"change_in_formation_energy_meV": [366, 0, -358], "mean_distance_from_S_to_its_4_nearest_C_Å": [1.713, 1.722, 1.731]}, "(+2/+1)_above_the_valence_band_eV": [2.485, 2.466, 2.447], "(+1/0)_above_the_valence_band_eV": [3.74, 3.727, 3.714]}, "biaxial_strain_on_(0 0 1)_unless_another_is_named": {"strain_%": [-2.0, -1.0, 0.0, 1.0, 2.0], "stress_GPa": [-26.75, -12.89, 0.0, 11.97, 23.08], "volume_change_per_unit_strain": 1.76, "band_gap_eV": [5.068, 5.2, 5.327, 4.951, 4.59], "rise_of_the_valence_top_beyond_its_mean_slope_meV": [146, 69, 0, 130, 254], "what_spin–orbit_coupling_would_add_to_that_rise_meV": [0, 0, 0, -5, -5], "charge_+2": {"change_in_formation_energy_meV": [1080, 530, 0, -125, -254], "the_same_at_the_conduction_band_meV": [562, 276, 0, -877, -1728], "mean_distance_from_S_to_its_4_nearest_C_Å": [1.67, 1.68, 1.69, 1.7, 1.711]}, "charge_+1": {"change_in_formation_energy_meV": [908, 462, 0, -356, -778], "the_same_at_the_conduction_band_meV": [649, 335, 0, -732, -1515], "mean_distance_from_S_to_its_4_nearest_C_Å": [1.689, 1.701, 1.713, 1.715, 1.725]}, "charge_0": {"plane": ["(0 1 0)", "(0 1 0)", null, "(0 0 1)", "(0 0 1)"], "change_in_formation_energy_meV": [554, 274, 0, -722, -1425], "mean_distance_from_S_to_its_4_nearest_C_Å": [1.7, 1.711, 1.722, 1.731, 1.741]}, "(+2/+1)_above_the_valence_band_eV": [2.294, 2.398, 2.466, 2.236, 1.943], "(+1/0)_above_the_valence_band_eV": [3.373, 3.54, 3.727, 3.361, 3.08]}, "uniaxial_stress_along_[1 1 0]_unless_another_is_named": {"strain_%": [-1.0, 0.0, 1.0], "stress_GPa": [-12.67, 0.0, 11.93], "volume_change_per_unit_strain": 0.87, "band_gap_eV": [5.246, 5.327, 5.129], "rise_of_the_valence_top_beyond_its_mean_slope_meV": [52, 0, 63], "what_spin–orbit_coupling_would_add_to_that_rise_meV": [-4, 0, -4], "charge_+2": {"change_in_formation_energy_meV": [298, 0, -65], "the_same_at_the_conduction_band_meV": [136, 0, -461], "mean_distance_from_S_to_its_4_nearest_C_Å": [1.685, 1.69, 1.695]}, "charge_+1": {"direction": ["[1 -1 0]", null, "[1 1 0]"], "change_in_formation_energy_meV": [223, 0, -240], "the_same_at_the_conduction_band_meV": [142, 0, -438], "mean_distance_from_S_to_its_4_nearest_C_Å": [1.708, 1.713, 1.712]}, "charge_0": {"direction": ["[1 -1 0]", null, "[1 1 0]"], "change_in_formation_energy_meV": [124, 0, -589], "mean_distance_from_S_to_its_4_nearest_C_Å": [1.719, 1.722, 1.729]}, "(+2/+1)_above_the_valence_band_eV": [2.391, 2.466, 2.291], "(+1/0)_above_the_valence_band_eV": [3.628, 3.727, 3.378]}}, "run_times": ["HSE06 relaxation and search for lower states of the perfect supercell, in the DFT code (256 atoms): 571 s on 8 vCPUs (AMD EPYC).", "HSE06 relaxation and search for lower states, in the DFT code, 3 runs (256 atoms): 27 to 33 s each on one H100.", "HSE06 relaxations and searches for lower states under strain of the perfect supercell, in the DFT code, 3 runs (256 atoms): 35 to 52 s each on one H200.", "HSE06 relaxations and searches for lower states under strain of the perfect supercell, in the DFT code, 2 runs (256 atoms): 37 to 60 s each on one H100.", "HSE06 relaxations and searches for lower states under strain, in the DFT code, 3 runs (256 atoms): 118 to 307 s each on one H100.", "DD-r²SCAN relaxation and search for lower states of the perfect supercell, in the DFT code (256 atoms): 37 s on one H200.", "DD-r²SCAN relaxation and search for lower states, in the DFT code, 3 runs (256 atoms): 35 to 155 s each on one H100.", "r²SCAN relaxation and search for lower states of the perfect supercell, in the DFT code (256 atoms): 114 s on 8 vCPUs (AMD EPYC).", "r²SCAN relaxation and search for lower states, in the DFT code, 3 runs (256 atoms): 94 to 582 s each on 8 vCPUs (AMD EPYC)."]}